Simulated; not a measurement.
{"material": "Pnnm InS(100) on Cc Cu₂SiSe₃(010)", "family": "junctions of semiconductors and insulators", "design": {"substrate": "Cu2SiSe3", "film": "InS", "fit": 1}, "method": "One abrupt interface between two stoichiometric slabs in vacuum, at 0 K, with the film strained to the substrate. Indices are on the axes of each space group's standard setting. Each crystal was relaxed beforehand in r²SCAN+rVV10 in VASP. The learned potential PET-MAD ranked its faces and endings, and with D3 chose the arrangement, and but for magnetic metals and some other magnets set the film's thinning and inner displacements and each slab's far face, which DFT holds as they are. r²SCAN+rVV10 in our DFT code (PAW, 480 eV, dipole correction) relaxed up to 6 Å on each side of the interface, and the same atoms of each slab alone, for up to three pairs of endings. The values are those of the pair with the highest work of separation less the cost of its two cuts, which is the potential's less what the bare slabs gain in DFT. Band edges are those of the unstrained bulk crystals in HSE06, plus any spin–orbit shift from r²SCAN in VASP, lined up by the atoms' potentials in each slab's middle, and followed to the interface along any field there.", "check_against_measurements": {"summary": "The valence offsets were compared with published measurements on 103 pairs, whatever face was measured, and the conduction offsets on 40, many of them derived from measured gaps. They were 0.91 and 0.93 eV off (root mean square). Half of the valence offsets were within 0.38 eV, but 19 missed by over 1 eV, and the worst by 3.9 eV. Sorted afterwards, those with a face that is said to be made neutral by a partly filled plane, or with a warning of a field, did no better than predicting no change, and those with a gap of over 6 eV were about 1.2 eV off. The work and the dipole are unchecked. About a fifth of the library was added after this comparison: most of its magnets, ordered alloys and semimetals, every crystal of over 24 atoms, and those with Pr, Nd or a noble gas.", "properties": {"valence offset": {"bar": "missed, with a mean error in a change of 0.92 eV, against a bar of 0.35 and 1.76 for predicting no change", "least_change_taken_as_resolved": "0.95 eV"}, "conduction offset": {"bar": "missed, with a mean error in a change of 0.70 eV, against a bar of 0.35 and 1.42 for predicting no change", "least_change_taken_as_resolved": "0.95 eV"}}}, "known_limit": "Our DFT code often warns that a k-mesh, which is shifted off Γ, lacks the crystal's symmetry. For 107 bulk crystals with that warning, the HSE06 gaps were within 0.1 eV of VASP's. Its effect on the slabs is untested.", "warnings": ["Nothing tests how far the two crystals would react in time, or whether this interface could be grown. Other faces, endings or oxygen contents can give very different values."], "caution": "Some of these results are doubtful; see the notes after them.", "substrate": {"formula": "Cu2SiSe3", "space_group": "Cc", "lattice_lengths_A": [6.653, 11.686, 6.659], "face": "(010)", "cells_in_the_ending": 1, "outer_planes_before_relaxing": "CuSiSe₂, Cu₂Se₂ at 2.0 Å", "on_the_relaxed_bare_face": "each element's outermost atom lies at a depth of 0.0 Å for Se, 1.0 Å for Cu and 1.0 Å for Si", "hse06_gap_eV": 1.41, "r2scan_rvv10_gap_without_spin_orbit_coupling_eV": 0.71, "spin_orbit_coupling_included": true, "bare_ionisation_energy_eV": 5.6, "bare_electron_affinity_eV": 4.19}, "film": {"formula": "InS", "space_group": "Pnnm", "lattice_lengths_A": [4.488, 10.7, 3.954], "face": "(100)", "cells_in_the_ending": 1, "outer_planes_before_relaxing": "S, In at 1.6 Å, S at 2.2 Å, In at 2.7 Å (the cut goes through a plane of S₂, and leaves it partly filled, with S)", "on_the_relaxed_bare_face": "each element's outermost atom lies at a depth of 0.0 Å for S and 1.4 Å for In", "note": "The lattice lengths are the unstrained crystal's, and the bare levels the strained film's.", "hse06_gap_eV": 1.89, "r2scan_rvv10_gap_without_spin_orbit_coupling_eV": 1.48, "spin_orbit_coupling_included": true, "bare_ionisation_energy_eV": 7.36, "bare_electron_affinity_eV": 5.47}, "fit": "2 cells of InS(100) on 2 of Cu₂SiSe₃(010), with [001] along [101], in 84.1 Å² and 176 atoms; the film is strained by +0.9% and −1.6% in the plane and +0.0% along its normal", "values": {"valence_offset_eV": -1.36, "conduction_offset_eV": -0.89, "work_of_separation_J_per_m2": 0.5, "shortest_distance_across_A": 2.15, "interface_dipole_eV": 0.39, "alignment": "staggered (type II), with the lower conduction edge in InS and the higher valence edge in Cu₂SiSe₃"}, "standard_errors": {"valence_offset_eV": 0.2, "conduction_offset_eV": 0.2, "interface_dipole_eV": 0.2}, "definitions": {"valence_offset_eV": "The film's valence edge less the substrate's.", "conduction_offset_eV": "The film's conduction edge less the substrate's.", "work_of_separation_J_per_m2": "The energy to part the interface into two relaxed slabs, with the film still strained.", "shortest_distance_across_A": "The shortest distance between an atom of the substrate and one of the film.", "interface_dipole_eV": "How far joining raises the film's levels against the substrate's, from where a common vacuum level puts them.", "standard_errors": "Rough allowances for tied endings, a field in a slab, charge in r²SCAN's bands or a semimetal's gap on the k-mesh. They aren't statistical, and leave out the method's own error."}, "search": ["the learned potential PET-MAD, with D3's dispersion, relaxed 32 placings, and has a work of separation of 0.57 J/m² for this one", "Cu₂SiSe₃ ends, before relaxing and in one cell of its face, in CuSiSe₂, Cu₂Se₂ at 2.0 Å", "InS ends, before relaxing and in one cell of its face, in S, In at 1.6 Å, S at 2.2 Å, In at 2.7 Å (the cut goes through a plane of S₂, and leaves it partly filled, with S)"], "other_endings": [], "bonding": "shortest distance across 2.15 Å (S–Si, the film's atom first); contacts within 1.17 times their covalent radii and 0.7 Å of both atoms' shortest: S–Si 1.2 per nm² at 2.15 Å, S–Cu 1.2 per nm² at 2.24 Å, In–Se 2.4 per nm² at 2.85–2.86 Å", "structure": {"cell_A": [[-4.545, 6.317, 0.0], [-8.761, -6.317, 0.0], [0.0, 0.0, 61.44]], "symbols": "Se Se Si Cu Se Cu Cu Se Cu Si Se Se Se Se Si Cu Se Cu Cu Se Cu Si Se Se Se Se Si Cu Se Cu Cu Se Cu Si Se Se Se Se Si Cu Se Cu Cu Se Cu Si Se Se Se Se Si Cu Se Cu Cu Se Cu Si Se Se Se Se Si Cu Se Cu Cu Se Cu Si Se Se Se Se Si Cu Se Cu Cu Se Cu Si Se Se Se Se Si Cu Se Cu Cu Se Cu Si Se Se S In S In In S S In In S S In In S S In In S S In In S S In In S S In In S S In In S S In In S In S S In S In In S S In In S S In In S S In In S S In In S S In In S S In In S S In In S S In In S In S", "substrate_atoms": 96, "positions_from_the_learned_potential_A": [[-10.94, -0.91, 6.77], [-8.69, -3.88, 6.93], [-10.57, -2.92, 7.62], [-12.74, 0.26, 7.77], [-3.25, 2.3, 8.92], [-10.05, -0.16, 8.87], [-5.55, 3.07, 9.01], [-7.69, -0.82, 9.14], [-2.29, 3.16, 10.93], [-4.44, 6.16, 10.96], [-11.03, -0.76, 10.98], [-8.75, -4.07, 11.04], [-7.71, -0.91, 12.88], [-3.3, 2.39, 12.95], [-5.47, 3.01, 12.95], [-9.98, -0.0, 12.98], [-8.72, -3.96, 14.79], [-13.25, -0.02, 14.83], [-10.98, -3.18, 14.94], [-10.99, -0.8, 14.98], [-5.6, 3.16, 16.79], [-9.85, -0.15, 16.81], [-7.68, -0.77, 16.82], [-3.33, 2.25, 16.88], [-11.03, -0.91, 18.72], [-8.74, -3.93, 18.79], [-10.91, -3.31, 18.8], [-4.54, 6.31, 18.82], [-3.29, 2.36, 20.63], [-9.92, -0.02, 20.67], [-5.54, 3.14, 20.78], [-7.67, -0.8, 20.82], [-2.27, 3.16, 22.63], [-13.18, -0.15, 22.66], [-11.01, -0.77, 22.66], [-8.76, -4.07, 22.73], [-7.7, -0.91, 24.58], [-3.31, 2.39, 24.62], [-5.48, 3.01, 24.63], [-9.96, 0.02, 24.63], [-8.7, -3.95, 26.51], [-13.18, -0.07, 26.6], [-2.31, 3.08, 26.72], [-10.9, -0.82, 26.61], [-5.12, 3.42, 27.79], [-9.9, -0.04, 28.5], [-7.69, -0.7, 28.7], [-3.34, 2.22, 28.71], [-4.29, -0.91, 6.77], [-6.58, 2.44, 6.93], [-8.46, 3.4, 7.62], [-6.09, 0.26, 7.77], [-9.91, 2.3, 8.92], [-3.4, -0.16, 8.87], [-7.66, -3.24, 9.01], [-5.58, 5.5, 9.14], [-4.4, -3.16, 10.93], [-6.55, -0.16, 10.96], [-4.37, -0.76, 10.98], [-6.65, 2.24, 11.04], [-5.6, 5.4, 12.88], [-9.96, 2.39, 12.95], [-7.58, -3.31, 12.95], [-3.33, -0.0, 12.98], [-6.61, 2.36, 14.79], [-6.6, -0.02, 14.83], [-8.87, 3.14, 14.94], [-4.34, -0.8, 14.98], [-7.71, -3.16, 16.79], [-3.2, -0.15, 16.81], [-5.58, 5.54, 16.82], [-9.98, 2.25, 16.88], [-4.38, -0.91, 18.72], [-6.63, 2.39, 18.79], [-8.8, 3.01, 18.8], [-6.65, -0.0, 18.82], [-9.94, 2.36, 20.63], [-3.27, -0.02, 20.67], [-7.65, -3.18, 20.78], [-5.56, 5.52, 20.82], [-8.93, 3.16, 22.63], [-6.53, -0.15, 22.66], [-4.36, -0.77, 22.66], [-6.65, 2.25, 22.73], [-5.58, 5.41, 24.58], [-9.98, 2.4, 24.63], [-7.61, -3.32, 24.67], [-3.33, -0.01, 24.7], [-6.66, 2.34, 26.42], [-6.65, -0.04, 26.6], [-8.92, 3.05, 26.67], [-4.44, -0.89, 26.63], [-7.56, -3.14, 28.53], [-2.96, 0.22, 27.86], [-1.1, -0.75, 28.57], [-9.84, 2.27, 28.75], [-7.7, 3.96, 54.67], [-4.54, -0.95, 53.3], [-6.4, -2.29, 52.17], [-2.78, 0.34, 51.41], [-9.96, 2.34, 50.59], [-5.11, 5.85, 50.39], [-7.97, 3.76, 49.77], [-12.0, 0.87, 49.31], [-4.33, -0.8, 48.14], [-9.0, -4.16, 47.72], [-6.3, -2.23, 47.58], [-2.22, 0.71, 47.11], [-10.02, 2.29, 45.95], [-5.33, 5.66, 45.48], [-8.02, 3.74, 45.33], [-12.11, 0.79, 44.86], [-4.32, -0.79, 43.71], [-9.0, -4.16, 43.24], [-6.3, -2.23, 43.09], [-2.22, 0.71, 42.62], [-10.02, 2.29, 41.47], [-5.33, 5.66, 40.99], [-8.02, 3.74, 40.85], [-12.11, 0.79, 40.37], [-4.32, -0.79, 39.22], [-9.0, -4.16, 38.75], [-6.3, -2.23, 38.6], [-2.22, 0.71, 38.13], [-10.02, 2.29, 36.98], [-5.35, 5.66, 36.5], [-8.24, 3.6, 35.81], [-12.1, 0.79, 35.95], [-4.22, -0.72, 34.35], [-8.83, -4.05, 34.3], [-5.2, -1.44, 32.06], [-2.06, 0.83, 33.64], [-9.79, 2.39, 31.63], [-5.27, 5.67, 32.12], [-7.56, -5.44, 31.54], [-8.93, -4.11, 29.99], [-5.43, 0.8, 54.67], [-6.81, 2.21, 53.3], [-8.67, 0.87, 52.17], [-5.05, 3.49, 51.41], [-7.69, -0.82, 50.59], [-2.84, 2.69, 50.39], [-5.7, 0.61, 49.77], [-9.73, -2.29, 49.31], [-6.6, 2.35, 48.14], [-11.27, -1.0, 47.72], [-8.58, 0.93, 47.58], [-4.5, 3.87, 47.11], [-7.74, -0.87, 45.95], [-3.06, 2.5, 45.48], [-5.75, 0.58, 45.33], [-9.83, -2.37, 44.86], [-6.59, 2.37, 43.71], [-11.27, -1.0, 43.24], [-8.58, 0.93, 43.09], [-4.5, 3.87, 42.62], [-7.74, -0.87, 41.47], [-3.06, 2.5, 40.99], [-5.75, 0.58, 40.85], [-9.83, -2.37, 40.37], [-6.59, 2.37, 39.22], [-11.27, -1.0, 38.75], [-8.58, 0.93, 38.6], [-4.5, 3.87, 38.13], [-7.74, -0.87, 36.98], [-3.07, 2.49, 36.5], [-5.94, 0.41, 35.82], [-9.83, -2.37, 35.95], [-6.47, 2.46, 34.44], [-11.08, -0.87, 34.32], [-7.41, 1.77, 32.15], [-4.32, 4.01, 33.73], [-7.56, -0.68, 31.61], [-3.03, 2.58, 32.13], [-9.75, -2.4, 31.54], [-11.19, -0.95, 29.95]], "relaxed_positions_A": [[-10.94, -0.91, 6.77], [-8.69, -3.88, 6.93], [-10.57, -2.92, 7.62], [-12.74, 0.26, 7.77], [-3.25, 2.3, 8.92], [-10.05, -0.16, 8.87], [-5.55, 3.07, 9.01], [-7.69, -0.82, 9.14], [-2.29, 3.16, 10.93], [-4.44, 6.16, 10.96], [-11.03, -0.76, 10.98], [-8.75, -4.07, 11.04], [-7.71, -0.91, 12.88], [-3.3, 2.39, 12.95], [-5.47, 3.01, 12.95], [-9.98, -0.0, 12.98], [-8.72, -3.96, 14.79], [-13.25, -0.02, 14.83], [-10.98, -3.18, 14.94], [-10.99, -0.8, 14.98], [-5.6, 3.16, 16.79], [-9.85, -0.15, 16.81], [-7.68, -0.77, 16.82], [-3.33, 2.25, 16.88], [-11.03, -0.91, 18.72], [-8.74, -3.93, 18.79], [-10.91, -3.31, 18.8], [-4.54, 6.31, 18.82], [-3.29, 2.36, 20.63], [-9.92, -0.02, 20.67], [-5.54, 3.14, 20.78], [-7.67, -0.8, 20.82], [-2.27, 3.16, 22.63], [-13.18, -0.15, 22.66], [-11.01, -0.77, 22.66], [-8.76, -4.07, 22.73], [-7.71, -0.92, 24.58], [-3.29, 2.39, 24.63], [-5.47, 3.0, 24.62], [-9.95, 0.0, 24.64], [-8.68, -3.93, 26.54], [-13.18, -0.04, 26.62], [-2.26, 3.05, 26.73], [-10.9, -0.83, 26.63], [-5.17, 3.4, 27.84], [-9.9, -0.03, 28.51], [-7.67, -0.69, 28.71], [-3.35, 2.24, 28.71], [-4.29, -0.91, 6.77], [-6.58, 2.44, 6.93], [-8.46, 3.4, 7.62], [-6.09, 0.26, 7.77], [-9.91, 2.3, 8.92], [-3.4, -0.16, 8.87], [-7.66, -3.24, 9.01], [-5.58, 5.5, 9.14], [-4.4, -3.16, 10.93], [-6.55, -0.16, 10.96], [-4.37, -0.76, 10.98], [-6.65, 2.24, 11.04], [-5.6, 5.4, 12.88], [-9.96, 2.39, 12.95], [-7.58, -3.31, 12.95], [-3.33, -0.0, 12.98], [-6.61, 2.36, 14.79], [-6.6, -0.02, 14.83], [-8.87, 3.14, 14.94], [-4.34, -0.8, 14.98], [-7.71, -3.16, 16.79], [-3.2, -0.15, 16.81], [-5.58, 5.54, 16.82], [-9.98, 2.25, 16.88], [-4.38, -0.91, 18.72], [-6.63, 2.39, 18.79], [-8.8, 3.01, 18.8], [-6.65, -0.0, 18.82], [-9.94, 2.36, 20.63], [-3.27, -0.02, 20.67], [-7.65, -3.18, 20.78], [-5.56, 5.52, 20.82], [-8.93, 3.16, 22.63], [-6.53, -0.15, 22.66], [-4.36, -0.77, 22.66], [-6.65, 2.25, 22.73], [-5.57, 5.41, 24.59], [-9.97, 2.38, 24.63], [-7.6, -3.33, 24.66], [-3.32, -0.0, 24.7], [-6.67, 2.33, 26.41], [-6.63, -0.03, 26.58], [-8.91, 3.07, 26.65], [-4.43, -0.89, 26.62], [-7.54, -3.12, 28.61], [-2.93, 0.25, 27.82], [-1.09, -0.76, 28.57], [-9.83, 2.28, 28.74], [-7.7, 3.97, 54.71], [-4.53, -0.94, 53.34], [-6.39, -2.28, 52.21], [-2.77, 0.35, 51.45], [-9.95, 2.35, 50.63], [-5.1, 5.86, 50.42], [-7.96, 3.78, 49.81], [-11.99, 0.88, 49.34], [-4.32, -0.79, 48.18], [-8.99, -4.15, 47.76], [-6.3, -2.22, 47.61], [-2.22, 0.72, 47.14], [-10.01, 2.3, 45.99], [-5.33, 5.67, 45.52], [-8.02, 3.75, 45.37], [-12.1, 0.8, 44.9], [-4.31, -0.78, 43.75], [-8.99, -4.15, 43.27], [-6.3, -2.22, 43.13], [-2.22, 0.72, 42.66], [-10.01, 2.3, 41.5], [-5.33, 5.67, 41.03], [-8.02, 3.75, 40.88], [-12.1, 0.8, 40.41], [-4.31, -0.78, 39.26], [-8.99, -4.15, 38.79], [-6.3, -2.22, 38.64], [-2.22, 0.72, 38.17], [-10.01, 2.3, 37.02], [-5.33, 5.67, 36.56], [-8.23, 3.61, 35.86], [-12.09, 0.8, 35.97], [-4.24, -0.74, 34.35], [-8.84, -4.05, 34.35], [-5.16, -1.41, 32.06], [-2.07, 0.82, 33.61], [-9.76, 2.42, 31.59], [-5.24, 5.69, 32.13], [-7.54, -5.42, 31.51], [-8.97, -4.14, 30.0], [-5.42, 0.82, 54.71], [-6.81, 2.22, 53.34], [-8.66, 0.88, 52.21], [-5.04, 3.5, 51.45], [-7.68, -0.81, 50.63], [-2.83, 2.7, 50.42], [-5.69, 0.62, 49.81], [-9.72, -2.28, 49.34], [-6.59, 2.36, 48.18], [-11.26, -0.99, 47.76], [-8.57, 0.94, 47.61], [-4.49, 3.88, 47.14], [-7.74, -0.86, 45.99], [-3.05, 2.51, 45.52], [-5.74, 0.59, 45.37], [-9.83, -2.36, 44.9], [-6.58, 2.38, 43.75], [-11.26, -0.99, 43.27], [-8.57, 0.94, 43.13], [-4.49, 3.88, 42.66], [-7.74, -0.86, 41.5], [-3.05, 2.51, 41.03], [-5.74, 0.59, 40.88], [-9.83, -2.36, 40.41], [-6.58, 2.38, 39.26], [-11.26, -0.99, 38.79], [-8.57, 0.94, 38.64], [-4.49, 3.88, 38.17], [-7.74, -0.86, 37.02], [-3.06, 2.51, 36.56], [-5.93, 0.42, 35.86], [-9.81, -2.36, 35.96], [-6.49, 2.43, 34.43], [-11.09, -0.88, 34.37], [-7.38, 1.79, 32.13], [-4.34, 4.0, 33.73], [-7.52, -0.67, 31.56], [-3.01, 2.61, 32.15], [-9.71, -2.38, 31.51], [-11.19, -0.95, 29.96]], "largest_force_eV_per_A": 0.016}, "notes_on_the_results": {"warnings": ["InS's bare levels, and so the dipole, are those of its partly filled plane, and may be far from a real surface's. So may the line-up, where the crystals hardly bond.", "In r²SCAN's narrower gaps the two crystals' bands overlap, so charge that passes between them may make the offsets too small.", "The joined cell has rearranged, moving an atom of S in InS by 2.5 Å, and another search could end elsewhere."]}, "run_times": ["structure search with the learned potential PET-MAD and D3 (176 atoms): 357 s on 16 vCPUs (AMD EPYC).", "r²SCAN+rVV10 potentials and edges of a bulk crystal in our DFT code, 2 runs (8 to 12 atoms): 10 to 14 s each on 16 vCPUs (AMD EPYC, Intel Xeon).", "HSE06 band edges of a bulk crystal in our DFT code, 2 runs (8 to 12 atoms): 8 to 31 s each on 16 vCPUs (AMD EPYC).", "r²SCAN+rVV10 relaxation of a slab in our DFT code, 3 runs (80 to 176 atoms): 204 to 1,384 s each on 16 vCPUs (Intel Xeon).", "r²SCAN+rVV10 single point of a slab in our DFT code, 3 runs (80 to 176 atoms): 69 to 379 s each on 16 vCPUs (Intel Xeon)."]}